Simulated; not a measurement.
{"material": "amorphous Si₇₅Ta₁₆Ti₉ oxynitride with 39% N", "family": "silicate, aluminate and oxynitride glasses", "design": {"Al": 0, "Mg": 0, "Sr": 0, "La": 0, "Y": 0, "Sc": 0, "Ta": 16, "Ti": 9, "nitrogen": 39}, "nominal_atomic_percent": {"Si": 27.37, "Ta": 5.84, "Ti": 3.28, "O": 38.74, "N": 24.77}, "method": "One small cell of this glass, which a learned potential quenched from the melt. r²SCAN in the DFT code relaxed the atoms without spin, in a cell whose volume the potential had set, and HSE06 was run on the result. A gap lies between a cell's highest filled and lowest empty levels at Γ, so tail and defect states count. The formation energy is from the elements' crystals and O₂ and N₂ molecules, with no correction. The quench is many orders of magnitude faster than any real melt's, and the glass has no hydrogen or pores, so a deposited film may be denser or lighter. This composition may crystallise, unmix or lose nitrogen when it is really melted.", "check_against_measurements": "None of these values has been checked against measurements.", "atoms_in_the_cell": {"N": 20, "O": 30, "Si": 22, "Ta": 4, "Ti": 3}, "shows_crystalline_order": false, "formation_energy_ev_per_atom": -2.098, "r2scan_gap_ev": 2.209, "hse06_gap_ev": 3.286, "relaxation": {"converged": true, "steps": 7, "energy_change_ev": -0.208, "largest_force_left_ev_per_angstrom": 0.037}, "structure_from_the_learned_potential": {"cubic_cell_side_angstrom": 10.187, "positions_angstrom": {"N": [[2.037, 8.743, 5.274], [5.095, 8.615, 1.896], [8.929, 3.001, 2.22], [8.574, 8.594, 7.913], [4.232, 5.758, 1.727], [0.763, 9.194, 9.838], [7.465, 8.013, 2.448], [8.645, 0.441, 9.873], [9.165, 6.02, 1.542], [4.898, 3.692, 0.674], [9.794, 3.119, 9.823], [2.035, 9.098, 2.27], [2.513, 1.25, 6.799], [0.023, 7.479, 3.668], [6.626, 6.248, 0.177], [3.917, 6.79, 6.533], [9.518, 4.746, 3.963], [8.87, 5.496, 8.707], [8.837, 6.504, 5.864], [8.298, 2.025, 4.859]], "O": [[1.288, 6.152, 5.625], [5.403, 2.491, 4.192], [9.659, 9.244, 1.917], [3.197, 3.577, 2.965], [0.706, 3.606, 7.414], [6.448, 10.091, 3.972], [0.948, 1.31, 1.31], [2.045, 3.836, 0.762], [6.362, 8.267, 6.918], [6.304, 9.266, 9.302], [3.998, 4.13, 5.87], [3.205, 9.756, 8.821], [4.55, 1.842, 8.709], [7.268, 0.703, 7.118], [2.654, 6.973, 3.396], [9.959, 1.221, 6.765], [1.26, 2.675, 4.984], [8.371, 3.163, 7.36], [4.744, 4.422, 8.296], [2.905, 7.534, 10.131], [6.913, 4.763, 2.377], [4.344, 9.526, 6.207], [1.709, 7.736, 7.781], [6.853, 2.88, 9.465], [2.0, 1.917, 9.243], [5.495, 7.759, 4.49], [3.239, 0.908, 4.336], [6.879, 1.408, 1.761], [8.584, 7.881, 0.069], [6.276, 5.676, 6.729]], "Si": [[4.708, 5.24, 6.872], [5.252, 3.202, 9.276], [9.295, 9.156, 9.367], [2.233, 7.286, 6.308], [8.385, 6.19, 0.025], [8.593, 4.7, 2.486], [10.044, 6.171, 4.787], [3.47, 4.212, 1.474], [9.131, 7.715, 2.355], [3.126, 1.134, 8.424], [1.064, 2.222, 6.578], [6.166, 8.647, 3.293], [2.147, 8.545, 9.106], [0.854, 9.838, 1.291], [9.503, 3.878, 8.326], [5.777, 5.144, 1.223], [1.585, 8.192, 3.676], [1.111, 2.575, 0.232], [8.398, 1.747, 6.545], [2.951, 10.162, 5.637], [4.996, 8.045, 6.007], [7.104, 9.456, 7.872]], "Ta": [[3.465, 7.606, 1.763], [7.866, 6.683, 7.299], [8.158, 2.047, 0.423], [3.597, 2.788, 4.569]], "Ti": [[6.534, 8.185, 0.638], [9.737, 2.878, 3.928], [6.888, 1.605, 3.576]]}}, "structure_relaxed_by_dft": {"cubic_cell_side_angstrom": 10.187, "positions_angstrom": {"N": [[2.039, 8.746, 5.293], [5.119, 8.599, 1.918], [8.925, 3.004, 2.227], [8.616, 8.58, 7.905], [4.195, 5.742, 1.729], [0.756, 9.187, 9.852], [7.468, 8.016, 2.48], [8.598, 0.42, 9.824], [9.164, 6.019, 1.535], [4.888, 3.688, 0.67], [9.782, 3.097, 9.83], [2.022, 9.056, 2.26], [2.547, 1.31, 6.761], [0.027, 7.464, 3.667], [6.619, 6.271, 0.191], [3.913, 6.804, 6.555], [9.478, 4.774, 3.978], [8.847, 5.501, 8.701], [8.857, 6.486, 5.891], [8.314, 2.008, 4.839]], "O": [[1.297, 6.143, 5.639], [5.39, 2.501, 4.215], [9.649, 9.269, 1.947], [3.184, 3.544, 2.982], [0.725, 3.622, 7.426], [6.434, 10.098, 3.996], [0.924, 1.297, 1.314], [2.031, 3.803, 0.794], [6.389, 8.269, 6.904], [6.306, 9.226, 9.268], [3.974, 4.153, 5.855], [3.17, 9.766, 8.765], [4.541, 1.844, 8.698], [7.3, 0.696, 7.103], [2.708, 7.002, 3.439], [9.996, 1.234, 6.756], [1.256, 2.706, 4.967], [8.397, 3.165, 7.349], [4.741, 4.429, 8.29], [2.94, 7.595, 10.138], [6.903, 4.733, 2.354], [4.342, 9.534, 6.218], [1.691, 7.722, 7.79], [6.841, 2.885, 9.442], [1.989, 1.904, 9.247], [5.482, 7.764, 4.509], [3.231, 0.883, 4.312], [6.913, 1.399, 1.771], [8.564, 7.89, 0.107], [6.267, 5.656, 6.681]], "Si": [[4.711, 5.24, 6.857], [5.238, 3.204, 9.267], [9.292, 9.14, 9.364], [2.232, 7.297, 6.315], [8.378, 6.2, 0.024], [8.581, 4.703, 2.485], [10.059, 6.173, 4.79], [3.46, 4.187, 1.484], [9.128, 7.722, 2.344], [3.114, 1.15, 8.402], [1.069, 2.258, 6.556], [6.175, 8.641, 3.321], [2.137, 8.549, 9.101], [0.848, 9.823, 1.302], [9.512, 3.889, 8.337], [5.758, 5.161, 1.228], [1.595, 8.188, 3.684], [1.095, 2.559, 0.233], [8.434, 1.744, 6.533], [2.96, 10.166, 5.626], [5.003, 8.051, 6.029], [7.153, 9.449, 7.873]], "Ta": [[3.489, 7.61, 1.778], [7.852, 6.671, 7.291], [8.12, 2.017, 0.391], [3.61, 2.766, 4.585]], "Ti": [[6.545, 8.207, 0.648], [9.736, 2.914, 3.907], [6.899, 1.601, 3.575]]}}, "run_times": ["a learned potential's quench at 7 K/ps in LAMMPS, 4 melts to a run, 4 runs (400 to 403 atoms): 3,741 to 3,841 s each on 4 vCPUs (AMD EPYC).", "a learned potential's quench of 6 small cells in LAMMPS (77 atoms): 201 s on 4 vCPUs (AMD EPYC).", "r²SCAN relaxation, 6 runs (77 to 82 atoms): 40 to 64 s each on 16 vCPUs (Intel Xeon).", "r²SCAN single point, 6 runs (77 to 82 atoms): 7 to 13 s each on 16 vCPUs (AMD EPYC, Intel Xeon).", "HSE06 single point, 6 runs (77 to 82 atoms): 18 to 29 s each on 16 vCPUs (Intel Xeon)."]}